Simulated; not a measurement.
{"series": "Ordered monolayers: R = ethyl; bare Ta(110); 3.72 molecules per nm²", "what_changes": "the head", "about": "These values are gathered from the members' own records, and the series may have further members that aren't given here. A pair of members is compared in the methods that have both. The methods disagree on it if two put it in opposite orders, each by more than any stated margin, and it's otherwise too close to tell if one is within that margin. Signs are counted likewise. A percentage is null where the mean size is within the margin. Agreement between methods doesn't show that they're right.", "quantities": [{"quantity": "the energy of the equation, per molecule, in eV", "methods_and_checks": ["Plane-wave PAW DFT in VASP 6.6.1, at 0 K with no vibrations. rev-vdW-DF2 relaxed the structures, and r²SCAN+rVV10, optB88-vdW and BEEF-vdW are single points on those. These calculations missed our marks against measured monolayers, as their changes of work function are off by 69 to 87%, mostly too negative, and their energies are unchecked. A second, harder search of 55 random layers found a packing over 0.1 eV lower for 3 of them, by up to 0.3 eV (16%). It moved their changes of work function, which depend strongly on the packing, by about 0.14 eV (12%) on average, and by up to 1.6 eV."], "members": [{"member": "R–COOH → RCOO* + ½ H₂", "note": "A carboxylate has bent over, and binds through its carbon too, with two single C–O bonds. Its dipole is unlike the upright form's.", "rev-vdW-DF2": -3.58, "r²SCAN+rVV10": -3.97, "optB88-vdW": -3.65, "BEEF-vdW": -3.03}, {"member": "R–PO(OH)₂ → RPO₃H* + ½ H₂", "rev-vdW-DF2": -3.12, "r²SCAN+rVV10": -3.41, "optB88-vdW": -3.28, "BEEF-vdW": -2.64}, {"member": "R–SH → RS* + ½ H₂", "rev-vdW-DF2": -2.96, "r²SCAN+rVV10": -3.28, "optB88-vdW": -2.92, "BEEF-vdW": -2.65}], "agreement": {"margin": 0.1, "all methods": {"on_each_member's_sign": {"agree": 3, "disagree": 0}, "on_each_pair's_order": {"agree": 2, "disagree": 0, "too_close_to_tell": 1}}, "r²SCAN+rVV10 against rev-vdW-DF2": {"on_each_member's_sign": {"agree": 3, "disagree": 0}, "on_each_pair's_order": {"agree": 3, "disagree": 0}, "mean_difference": -0.333, "mean_absolute_difference_as_percent_of_the_mean_size": 10.4, "mean_absolute_difference_in_changes_between_members_as_percent_of_their_mean_size": 16.1}, "optB88-vdW against rev-vdW-DF2": {"on_each_member's_sign": {"agree": 3, "disagree": 0}, "on_each_pair's_order": {"agree": 3, "disagree": 0}, "mean_difference": -0.0633, "mean_absolute_difference_as_percent_of_the_mean_size": 2.8, "mean_absolute_difference_in_changes_between_members_as_percent_of_their_mean_size": 32.3}, "BEEF-vdW against rev-vdW-DF2": {"on_each_member's_sign": {"agree": 3, "disagree": 0}, "on_each_pair's_order": {"agree": 2, "disagree": 0, "too_close_to_tell": 1}, "mean_difference": 0.447, "mean_absolute_difference_as_percent_of_the_mean_size": 13.9, "mean_absolute_difference_in_changes_between_members_as_percent_of_their_mean_size": 38.7}}}, {"quantity": "the change of work function, in eV", "methods_and_checks": ["Plane-wave PAW DFT in VASP 6.6.1, at 0 K with no vibrations. rev-vdW-DF2 relaxed the structures, and r²SCAN+rVV10, optB88-vdW and BEEF-vdW are single points on those. These calculations missed our marks against measured monolayers, as their changes of work function are off by 69 to 87%, mostly too negative, and their energies are unchecked. A second, harder search of 55 random layers found a packing over 0.1 eV lower for 3 of them, by up to 0.3 eV (16%). It moved their changes of work function, which depend strongly on the packing, by about 0.14 eV (12%) on average, and by up to 1.6 eV."], "members": [{"member": "R–COOH → RCOO* + ½ H₂", "note": "A carboxylate has bent over, and binds through its carbon too, with two single C–O bonds. Its dipole is unlike the upright form's.", "rev-vdW-DF2": -1.37, "r²SCAN+rVV10": -1.55, "optB88-vdW": -1.32, "BEEF-vdW": -1.27}, {"member": "R–PO(OH)₂ → RPO₃H* + ½ H₂", "rev-vdW-DF2": -2.87, "r²SCAN+rVV10": -3.07, "optB88-vdW": -2.85, "BEEF-vdW": -2.77}, {"member": "R–SH → RS* + ½ H₂", "rev-vdW-DF2": -2.12, "r²SCAN+rVV10": -2.3, "optB88-vdW": -2.09, "BEEF-vdW": -2.01}], "agreement": {"margin": 0.3, "all methods": {"on_each_member's_sign": {"agree": 3, "disagree": 0}, "on_each_pair's_order": {"agree": 3, "disagree": 0}}, "r²SCAN+rVV10 against rev-vdW-DF2": {"on_each_member's_sign": {"agree": 3, "disagree": 0}, "on_each_pair's_order": {"agree": 3, "disagree": 0}, "mean_difference": -0.187, "mean_absolute_difference_as_percent_of_the_mean_size": 8.8, "mean_absolute_difference_in_changes_between_members_as_percent_of_their_mean_size": 1.3}, "optB88-vdW against rev-vdW-DF2": {"on_each_member's_sign": {"agree": 3, "disagree": 0}, "on_each_pair's_order": {"agree": 3, "disagree": 0}, "mean_difference": 0.0333, "mean_absolute_difference_as_percent_of_the_mean_size": 1.6, "mean_absolute_difference_in_changes_between_members_as_percent_of_their_mean_size": 2.0}, "BEEF-vdW against rev-vdW-DF2": {"on_each_member's_sign": {"agree": 3, "disagree": 0}, "on_each_pair's_order": {"agree": 3, "disagree": 0}, "mean_difference": 0.103, "mean_absolute_difference_as_percent_of_the_mean_size": 4.9, "mean_absolute_difference_in_changes_between_members_as_percent_of_their_mean_size": 0.7}}}]}